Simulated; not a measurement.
{"formula": "AuIrS2", "space_group": "R-3m", "property": "orbital make-up of the electronic states", "method": {"name": "r²SCAN, with Löwdin's projections of the states", "program": "our DFT code", "known_error": "In our tests on 61 crystals, our DFT code and VASP agreed within 0.05 eV on a centre and 1 point on a share nine times in ten, but another choice of orbitals often changes a share by 10 to 60% of itself, and typically moves a centre by 0.1 eV, or by 0.3 for an early metal's d and 0.7 for a metal's p."}, "notes": ["Our DFT code projects the states on free atoms' orbitals, made orthogonal by Löwdin's method, and our own script averages over energy, so counts and shares are approximate.", "A shell's centre is the mean energy of the middle 80% of its filled states, over all its element's atoms, and its marks are the means around their 10% and 90% points. Its count includes its share of the bonds, so a formally empty shell has one too.", "Energies are from the valence-band top, and states are counted down to −12 eV, or −17 for S 3p. A shell may have gaps between its marks, so its centre is a mean and needn't be a level. Weight in a distant band can pull a mark far out, and the centre too.", "The shares of the highest filled and the lowest empty state are means over any states that are degenerate with them. Those within 0.3 eV can differ, since a flatter band nearby can outweigh that state.", "The rest of the states lies in shells that aren't named, such as most elements' outer s, or in no orbital, as between the atoms. Most metals' empty p shells aren't projected on, so their neighbours' counts and shares take in part of that weight.", "These states are calculated without spin–orbit coupling, which would split Au 5d and Ir 5d.", "The remaining notes are on the crystal's structure and ground state.", "The gap in r²SCAN is typically 20 to 30% too narrow, by our tests."], "values": {"filled_shells": {"Au 5d": {"electrons_per_atom": 9.6, "centre_eV": -3.19, "lower_mark_eV": -5.1, "upper_mark_eV": -2.0}, "Ir 5d": {"electrons_per_atom": 7.6, "centre_eV": -2.71, "lower_mark_eV": -6.1, "upper_mark_eV": -0.7}, "S 3p": {"electrons_per_atom": 4.4, "centre_eV": -4.46, "lower_mark_eV": -7.1, "upper_mark_eV": -1.0}}, "shares_within_0.3_eV_of_the_valence_band_top_percent": {"Ir 5d": 47, "S 3p": 44, "Au 5d": 5, "the rest": 3}, "shares_within_0.3_eV_of_the_conduction_band_bottom_percent": {"Ir 5d": 44, "S 3p": 17, "Au 5d": 5, "the rest": 34}, "shares_of_the_highest_filled_state_percent": {"Ir 5d": 49, "S 3p": 44, "Au 5d": 4, "the rest": 3}, "shares_of_the_lowest_empty_state_percent": {"Ir 5d": 47, "S 3p": 13, "Au 5d": 6, "the rest": 34}}, "structure": {"cell": {"a": 3.581, "c": 20.761}, "sites": [["Au", "3a", 0, 0, 0], ["Ir", "3b", 0, 0, 0.5], ["S", "6c", 0, 0, 0.1109]], "relaxed_in": "r²SCAN", "starting_structure": "a guess, made by putting other elements into a known structure and scaling its cell"}, "ground_state": {"method": "r²SCAN", "program": "our DFT code", "energy_above_hull_meV_per_atom": 0, "magnetic_order": "none"}, "notes_on_the_results": {"notes": ["The remaining notes are on the crystal's structure and ground state.", "The crystal's relaxation began in space group P2_1/m with 8 atoms in the primitive cell, and ended within 0.03 Å of the higher symmetry of space group R-3m."]}, "run_times": {"this_property": ["Our DFT code, r²SCAN single point with density of states (4 atoms, 8×8×8 k-mesh, 18×18×18 k-mesh for the density of states): 50 s on 4 vCPUs (Intel Xeon)."]}}